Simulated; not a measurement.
{"formula": "Ca5Nb4O15", "space_group": "P-3m1", "property": "effective masses", "method": {"name": "r²SCAN without spin–orbit coupling or phonons, as the bare bands' conductivity masses, averaged over each edge's carriers at 300 K", "program": "The DFT code and BoltzTraP2 26.3.1", "known_error": "We have no test on bands as narrow as its holes', whose masses depend strongly on the functional, and whose real carriers often hop as small polarons, while in our tests the electrons' masses of 12 semiconductors were 8% off HSE06's."}, "notes": ["A carrier's mass is the harmonic mean over directions.", "The distance to the next band is the least at one k-point, among the states within 0.1 eV of the edge.", "A density-of-states mass gives the effective density of states at 300 K, and can lie under the conductivity mass where a band isn't parabolic.", "The remaining notes are on the crystal's structure and ground state.", "In a wide-gap oxide of Ti, V, Nb, Ta, Mo or W, the gap in r²SCAN is typically 0 to 15% below the measured edge of absorption, by our tests."], "values": {"electron_mass_mₑ": 1.5, "electron_masses_by_direction_mₑ": {"in the ab plane": 1.1, "along c": 6.3}, "electron_density_of_states_mass_mₑ": 1.8, "effective_density_of_conduction_states_at_300_K_per_cm3": 6.3e+19, "conduction_bottom_at": "Γ", "distance_to_the_next_conduction_band_eV": 0.0, "hole_mass_mₑ": 3.3, "hole_masses_by_direction_mₑ": {"in the ab plane": 2.8, "along c": 5.7}, "hole_density_of_states_mass_mₑ": 2.9, "effective_density_of_valence_states_at_300_K_per_cm3": 1.2e+20, "valence_top_at": "A", "distance_to_the_next_valence_band_eV": 0.0}, "structure": {"cell": {"a": 5.576, "c": 11.302}, "sites": [["Ca", "1a", 0, 0, 0], ["Ca", "2d", "1/3", "2/3", 0.2349], ["Ca", "2d", "1/3", "2/3", 0.549], ["Nb", "2c", 0, 0, 0.3218], ["Nb", "2d", "1/3", "2/3", 0.894], ["O", "3e", 0.5, 0, 0], ["O", "6i", 0.1629, 0.8371, 0.8048], ["O", "6i", 0.1727, 0.8273, 0.3948]], "relaxed_in": "r²SCAN", "starting_structure": "a guess, made by putting other elements into another crystal's structure, and relaxing or resizing it with learned potentials"}, "ground_state": {"method": "r²SCAN", "program": "dft", "energy_above_hull_meV_per_atom": 94, "magnetic_order": "none"}, "run_times": {"this_property": ["r²SCAN single point with band energies, 6 runs (24 atoms, 36 k-points): from 7 s (bands at 31 k-points) to 28 s (bands at 320 k-points) on 16 vCPUs (AMD EPYC), summing to 2.0 min.", "BoltzTraP2, band interpolation and Boltzmann transport (24 atoms, 8 bands, 492 irreducible k-points): 17 s on 4 vCPUs (AMD EPYC).", "Together these used 33 vCPU-minutes."]}}